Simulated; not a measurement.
{"title": "Ordered monolayers of R–PO(OH)₂ (R = undecyl) on bare rutile TiO₂(110)", "method": "Plane-wave PAW DFT in VASP 6.6.1, at 0 K with no vibrations. rev-vdW-DF2 relaxed the structures, and r²SCAN+rVV10, optB88-vdW and BEEF-vdW are single points on those. The three vdW-DFs use VASP's recommended PAW datasets at 500 eV, and r²SCAN+rVV10 harder ones at 600 eV. The single points have real-space projectors, a dipole correction and on a metal a finer mesh of k-points than the relaxations. Smearing is Gaussian, of 0.15 eV on a metal and otherwise 0.03, and energies are extrapolated to none. At each density, rigid molecules with extended chains were packed from random starts, the learned potential PET-MAD-S with D3 relaxed and varied the best of those, and DFT relaxed the lowest few. The free molecule is the lowest of up to four conformers, with its chain extended. A second search on the potential began from the lowest arrangements of the heads and their protons that it had found with ethyl tails.", "known_errors": "This kind of calculation missed our marks against measured monolayers, each of which was compared at its measured density, or else at the one with the lowest energy per molecule. For 33 layers the change of work function was off by 0.5 to 0.6 eV (69 to 87%, by the functional), mostly too negative, which is about as poor as guessing one value. Only 8 of those were measured from a clean face, and there rev-vdW-DF2 was off by 0.4 eV (56%). The tilts of 22 were off by 23° (109%), mostly too large. The thicknesses of 13 were off by 18%, and the densities of 18 by 19%, both mostly too small. The energies are unchecked. A second, harder search of 55 random layers found a packing over 0.1 eV lower for 3 of them, by up to 0.3 eV (16%). It moved their changes of work function, which depend strongly on the packing, by about 0.14 eV (12%) on average, and by up to 1.6 eV. Finer k-points moved 16 layers' energies by at most 0.02 eV (0.3% on average). The layer is a perfect crystal with at most three molecules in its cell, on a flat face. So small a cell can space the heads unevenly, which overstates a layer's crowding. A real layer has disordered chains, domains and pinholes, and may rebuild the face, as thiolates do on Cu, Ag and Au by binding adatoms. The search started from the stated form of the head, with acidic protons free to move, so another form may be lower. No barrier to forming the layer, or to its falling apart, was calculated. The energies leave out the entropy that a gas loses on binding, and any solvent, so they don't by themselves say which density forms. ", "face": {"name": "bare rutile TiO₂(110)", "made": "The slab was cut from the bulk crystal, with 3 trilayers, of which the lowest is held. Its back has split water, which stands in for the crystal below. It keeps the lattice constants of r²SCAN+rVV10, and was relaxed again in each layer's own cell.", "caveat": "Binding on this face swings with the number of layers. On the bare slab, split water is bound about 0.1 eV (8%) more strongly than the mean for six and seven layers, and NH₃ within 2% of it. The slab's highest filled level lies in its lower half, about 0.3 eV inside the upper half's gap."}, "molecule": {"formula": "C₁₁H₂₅O₃P", "smiles": "OP(=O)(O)CCCCCCCCCCC", "R": "undecyl"}, "equation": "R–PO(OH)₂ → RPO₃H* + H*", "notation": "* marks what is on the face, and a negative energy is downhill from the clean face and the gas. The H* is on one of the face's anions. A tilt is from the face's normal, and the thickness runs from the clean face's highest atom to each molecule's highest, both other than H, and is averaged over the cell's molecules. The change of work function is that of the vacuum level over the face, against that under the slab. It leaves out band bending.", "layers": [{"molecules_per_nm²": 5.23, "area_per_molecule_Å²": 19.1, "molecules_in_the_cell": 2, "k_points": "3×3", "energy_of_the_equation_per_molecule_eV": {"rev-vdW-DF2": -2.69, "r²SCAN+rVV10": -2.92, "optB88-vdW": -3.23, "BEEF-vdW": -1.9}, "energy_per_area_in_rev-vdW-DF2_eV_per_nm²": -14.1, "change_of_work_function_eV": {"rev-vdW-DF2": -1.55, "r²SCAN+rVV10": -1.55, "optB88-vdW": -1.55, "BEEF-vdW": -1.49}, "tilt_of_each_tail_degrees": [24, 23], "thickness_Å": 15.5, "gauche_bonds_within_the_cell's_tails": 0, "each_molecule's_bonds_to_the_face_Å": ["none", "O–Ti 1.97, O–Ti 2.18"], "packings_relaxed_with_the_potential": 476, "DFT's_other_packings_above_it_eV_per_molecule": [0.02, 0.03], "notes_on_the_results": {"doubts": ["Not every molecule has a bond to the face, going by distances.", "Protons moved as it relaxed. In each cell the molecules have given 1 to the face, where by the equation they give 2. The values are of the relaxed structure."]}}, {"molecules_per_nm²": 3.49, "area_per_molecule_Å²": 28.7, "molecules_in_the_cell": 2, "k_points": "2×3", "energy_of_the_equation_per_molecule_eV": {"rev-vdW-DF2": -3.17, "r²SCAN+rVV10": -3.45, "optB88-vdW": -3.7, "BEEF-vdW": -2.4}, "energy_per_area_in_rev-vdW-DF2_eV_per_nm²": -11.1, "change_of_work_function_eV": {"rev-vdW-DF2": -1.41, "r²SCAN+rVV10": -1.43, "optB88-vdW": -1.41, "BEEF-vdW": -1.36}, "tilt_of_each_tail_degrees": [52, 52], "thickness_Å": 10.9, "gauche_bonds_within_the_cell's_tails": 0, "each_molecule's_bonds_to_the_face_Å": ["O–Ti 2.08", "O–Ti 2.03, O–Ti 2.14"], "packings_relaxed_with_the_potential": 480, "DFT's_other_packings_above_it_eV_per_molecule": [0.05, 0.08], "notes_on_the_results": {"doubts": ["Protons moved as it relaxed. In each cell the molecules have given 1 to the face, where by the equation they give 2. The values are of the relaxed structure."]}}, {"molecules_per_nm²": 2.61, "area_per_molecule_Å²": 38.3, "molecules_in_the_cell": 1, "k_points": "3×3", "energy_of_the_equation_per_molecule_eV": {"rev-vdW-DF2": -3.38, "r²SCAN+rVV10": -3.68, "optB88-vdW": -3.89, "BEEF-vdW": -2.6}, "energy_per_area_in_rev-vdW-DF2_eV_per_nm²": -8.8, "change_of_work_function_eV": {"rev-vdW-DF2": -1.11, "r²SCAN+rVV10": -1.12, "optB88-vdW": -1.11, "BEEF-vdW": -1.04}, "tilt_of_each_tail_degrees": [62], "thickness_Å": 8.9, "gauche_bonds_within_the_cell's_tails": 0, "each_molecule's_bonds_to_the_face_Å": ["O–Ti 1.99, O–Ti 2.10"], "packings_relaxed_with_the_potential": 240, "DFT's_other_packings_above_it_eV_per_molecule": [0.0, 0.09]}], "between_the_densities": {"molecules_per_nm²_with_the_lowest_energy_per_molecule": {"rev-vdW-DF2": 2.61, "r²SCAN+rVV10": 2.61, "optB88-vdW": 2.61, "BEEF-vdW": 2.61}, "one_density_is_within_0.05_eV_of_the_lowest_in_every_method": true, "energy_of_each_added_molecule_eV": {"from 2.61 to 3.49 per nm²": {"rev-vdW-DF2": -2.5, "r²SCAN+rVV10": -2.8, "optB88-vdW": -3.1, "BEEF-vdW": -1.8}, "from 3.49 to 5.23 per nm²": {"rev-vdW-DF2": -1.7, "r²SCAN+rVV10": -1.9, "optB88-vdW": -2.3, "BEEF-vdW": -0.9}}, "note": "An added molecule's energy is a small difference between two layers, which magnifies their errors several times."}, "structure_of_one_layer": {"molecules_per_nm²": 3.49, "cell_Å": [[-8.591, 1.743, 0.0], [1.449, -6.973, 0.0], [0.0, 0.0, 48.0]], "atoms_Å": ["O -8.49 1.58 1.39 held", "H -6.45 -4.73 1.00 held", "O -4.30 0.87 2.00 held", "H -3.32 -5.46 1.43 held", "Ti -4.76 -3.49 3.27 held", "Ti -1.66 -5.23 3.27 held", "O -1.94 0.15 3.27 held", "O -2.82 -3.64 3.27 held", "O -4.30 0.87 4.54 held", "O -8.59 1.75 5.32", "Ti -4.29 0.89 6.62", "Ti -3.55 -2.59 6.54", "O -2.40 -4.21 6.54", "O -0.90 -6.26 6.56", "O -8.56 1.71 7.88", "O -4.32 0.91 8.55", "Ti -8.61 1.75 9.81", "Ti -1.60 -5.19 9.98", "O -1.93 0.18 9.81", "O -2.86 -3.60 9.94", "O -4.27 0.90 11.13", "O -4.66 -3.65 1.39 held", "H -4.07 -2.98 1.00 held", "O -0.47 -4.36 2.00 held", "H -0.94 -3.72 1.43 held", "Ti -2.38 -1.74 3.27 held", "Ti 0.72 -3.49 3.27 held", "O -6.70 -3.33 3.27 held", "O -0.44 -1.90 3.27 held", "O -0.47 -4.36 4.54 held", "O -4.75 -3.48 5.31", "Ti -0.46 -4.37 6.57", "Ti -1.17 -0.88 6.58", "O -0.02 -2.47 6.54", "O -7.11 -2.77 6.57", "O -4.75 -3.50 7.87", "O -0.49 -4.34 8.52", "Ti -4.79 -3.45 9.76", "Ti -7.90 -1.73 9.76", "O -6.74 -3.34 9.80", "O -0.44 -1.89 9.85", "O -0.43 -4.31 11.08", "O -2.28 -1.90 1.39 held", "H -1.69 -1.24 1.00 held", "O -6.68 -0.87 2.00 held", "H -7.15 -0.23 1.43 held", "Ti 0.00 0.00 3.27 held", "Ti -5.49 0.00 3.27 held", "O -4.32 -1.59 3.27 held", "O -5.20 -5.38 3.27 held", "O -6.68 -0.87 4.54 held", "O -2.37 -1.74 5.32", "Ti -6.66 -0.86 6.62", "Ti -5.94 -4.36 6.52", "O -6.22 1.03 6.53", "O -4.73 -1.03 6.57", "O -2.36 -1.75 7.88", "O -6.69 -0.80 8.53", "Ti -2.43 -1.72 9.84", "Ti -5.43 0.11 9.90", "O -4.32 -1.55 9.80", "O -5.21 -5.35 9.98", "O -6.61 -0.95 11.13", "O -5.02 -3.18 11.81", "P -4.52 -3.76 13.13", "O -5.50 -4.88 13.62", "O -3.08 -4.37 13.06", "C -4.48 -2.45 14.35", "C -5.87 -2.12 14.92", "C -5.84 -0.79 15.67", "C -7.10 -0.54 16.50", "C -7.09 0.83 17.18", "C -8.26 1.05 18.13", "C -8.22 2.41 18.83", "C -9.38 2.64 19.79", "C -9.35 4.01 20.46", "C -10.54 4.26 21.39", "C -10.51 5.64 22.05", "H -6.12 -1.65 11.63", "H -4.06 -1.58 13.82", "H -3.78 -2.73 15.15", "H -6.63 -2.07 14.12", "H -6.18 -2.94 15.60", "H -4.96 -0.76 16.34", "H -5.71 0.03 14.94", "H -7.18 -1.33 17.27", "H -7.99 -0.64 15.85", "H -6.14 0.95 17.74", "H -7.09 1.62 16.40", "H -8.26 0.25 18.90", "H -9.21 0.95 17.58", "H -8.22 3.21 18.06", "H -7.26 2.52 19.37", "H -9.37 1.85 20.57", "H -10.34 2.52 19.25", "H -8.41 4.12 21.04", "H -9.33 4.80 19.68", "H -11.48 4.16 20.80", "H -10.57 3.47 22.16", "H -10.47 6.44 21.30", "H -9.61 5.74 22.69", "H -11.39 5.81 22.68", "O -0.34 -2.58 13.04", "P -1.09 -1.24 12.68", "O -0.17 -0.22 11.94", "O -2.35 -1.54 11.86", "C -1.41 -0.59 14.33", "C -2.23 0.71 14.43", "C -2.34 1.16 15.89", "C -3.29 2.34 16.10", "C -3.41 2.79 17.56", "C -4.42 3.92 17.74", "C -4.59 4.41 19.18", "C -5.60 5.56 19.27", "C -5.81 6.11 20.69", "C -6.82 7.26 20.72", "C -7.04 7.85 22.12", "H -0.39 -3.30 12.32", "H -0.41 -0.45 14.78", "H -1.90 -1.40 14.89", "H -1.76 1.50 13.82", "H -3.23 0.55 14.01", "H -2.69 0.30 16.50", "H -1.33 1.42 16.27", "H -4.29 2.05 15.72", "H -2.96 3.18 15.47", "H -3.71 1.92 18.18", "H -2.42 3.11 17.93", "H -5.40 3.59 17.35", "H -4.11 4.78 17.11", "H -3.62 4.74 19.58", "H -4.93 3.58 19.82", "H -6.57 5.23 18.86", "H -5.26 6.39 18.62", "H -6.16 5.29 21.35", "H -4.85 6.45 21.10", "H -6.47 8.06 20.04", "H -7.78 6.91 20.31", "H -6.10 8.25 22.52", "H -7.40 7.08 22.82", "H -7.78 8.66 22.10", "H -4.41 1.88 12.34", "H -6.20 -5.11 12.90"]}, "run_times": ["rev-vdW-DF2 relaxation of a molecule in VASP, with the learned potential PET-MAD-S choosing the steps, 4 runs (40 atoms): 436 to 760 s each on 32 vCPUs (AMD EPYC).", "single points of a molecule in VASP, in rev-vdW-DF2, optB88-vdW, BEEF-vdW (40 atoms): 299 s on 32 vCPUs (Intel Xeon).", "single points of a molecule in VASP, in r²SCAN+rVV10 (40 atoms): 511 s on 32 vCPUs (AMD EPYC).", "search over packings with the learned potential PET-MAD-S and D3, 20 runs (68 to 143 atoms): 624 to 1,738 s each on 32 vCPUs (AMD EPYC, Intel Xeon).", "rev-vdW-DF2 relaxation in VASP, with the learned potential PET-MAD-S choosing the steps, 11 runs (63 to 143 atoms): 415 to 2,724 s each on 32 vCPUs (AMD EPYC, Intel Xeon).", "rev-vdW-DF2 relaxation in VASP, with the learned potential PET-MAD-S choosing the steps, 3 runs (42 atoms): 643 to 1,771 s each on 16 vCPUs (AMD EPYC, Intel Xeon).", "single points in VASP, in rev-vdW-DF2, optB88-vdW, BEEF-vdW, 4 runs (63 to 143 atoms): 492 to 995 s each on 32 vCPUs (AMD EPYC).", "single points in VASP, in r²SCAN+rVV10, 5 runs (42 to 143 atoms): 709 to 2,661 s each on 32 vCPUs (AMD EPYC, Intel Xeon).", "single points in VASP, in rev-vdW-DF2, with spin, 3 runs (82 to 143 atoms): 484 to 720 s each on 32 vCPUs (AMD EPYC).", "single points in VASP, in rev-vdW-DF2, optB88-vdW, BEEF-vdW (42 atoms): 888 s on 16 vCPUs (AMD EPYC).", "search over packings with the learned potential PET-MAD-S and D3, 10 runs (55 to 82 atoms): 195 to 574 s each on 16 vCPUs (AMD EPYC, Intel Xeon)."]}